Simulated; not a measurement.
{"formula": "ThCu3Al2", "space_group": "Cmmm", "property": "plasma frequency and Fermi velocity", "method": {"name": "r²SCAN", "program": "The DFT code and BoltzTraP2 26.3.1", "known_error": "In our tests on 28 metals, its plasma frequencies missed the measured ones by 13% in the median and were mostly too high, most of all in the magnets Fe and FeSn, at 1.7 and 2.6 times the measured."}, "notes": ["BoltzTraP2 interpolated the bands from 888 irreducible k-points. The sums over the Fermi surface are at 300 K, without spin–orbit coupling. The plasma frequency is Drude's, unscreened. All electrons are taken to have one mean free path λ, which isn't calculated. Correlations that make electrons heavier are left out."], "values": {"plasma_frequency_eV": 4.24, "rms_fermi_velocity_1e5_m_per_s": 5.8, "resistivity_times_mean_free_path_1e-16_ohm_m2": 16.6, "lowest_plasma_frequency_eV": 4.0, "highest_plasma_frequency_eV": 4.61, "resistivity_times_mean_free_path_along_best_axis_1e-16_ohm_m2": 14.3, "resistivity_times_mean_free_path_along_worst_axis_1e-16_ohm_m2": 18.5}, "structure": {"cell": {"a": 5.317, "b": 8.917, "c": 4.15}, "sites": [["Th", "2a", 0, 0, 0], ["Cu", "2c", 0.5, 0, 0.5], ["Cu", "4i", 0, 0.3383, 0], ["Al", "4f", 0.25, 0.25, 0.5]], "relaxed_in": "r²SCAN", "starting_structure": "a guess, made by putting other elements into another crystal's structure, and relaxing or resizing it with learned potentials"}, "ground_state": {"method": "r²SCAN", "program": "dft", "energy_above_hull_meV_per_atom": 0, "magnetic_order": "none"}, "notes_on_the_results": {"notes": ["The plasma frequency is 4.61 eV along a, 4.08 along c and 4.00 along b, with a root mean square of 4.24. On their own k-mesh, these sums have 0.33 states per eV and atom at the Fermi level.", "The resistivity times λ is 14.3 × 10⁻¹⁶ Ω m² along a, 17.5 along b and 18.5 along c, with a harmonic mean of 16.6."]}, "run_times": {"this_property": ["r²SCAN single point with band energies (6 atoms, 504 k-points, bands at 135 k-points): 8 s on 4 vCPUs (AMD EPYC).", "r²SCAN single point with band energies, 4 runs (6 atoms, 504 k-points): from 5 s to 12 s (both of those: bands at 320 k-points) on 16 vCPUs, summing to 30 s.", "BoltzTraP2, band interpolation and Boltzmann transport, 3 runs (6 atoms, 4 bands): from 7 s (347 irreducible k-points) to 9 s (888 irreducible k-points) on 4 vCPUs (AMD EPYC), summing to 25 s.", "Together these used 10 vCPU-minutes."]}}